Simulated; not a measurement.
{"formula": "Ra2AcOsO6", "space_group": "Fm-3m", "property": "effective masses", "method": {"name": "r²SCAN without spin–orbit coupling or phonons, as the bare bands' conductivity masses, averaged over each edge's carriers at 300 K", "program": "The DFT code and BoltzTraP2 26.3.1", "known_error": "We have no test on magnets, whose masses depend strongly on the functional."}, "notes": ["The distance to the next band is the least at one k-point, among the states within 0.1 eV of the edge.", "The masses are averaged over magnetic domains.", "Spin–orbit coupling on its heavy atoms can change the masses markedly.", "The moments are held in their order, which a real crystal may have lost at 300 K. Another order, even of nearly the same energy, can halve or double a heavy mass.", "The remaining notes are on the crystal's structure and ground state.", "Nearly all the compounds of Ra from which the hull is built are copies of like elements' compounds, so a missing competing phase is likelier than usual.", "The magnetic orders were compared without spin–orbit coupling, which is strong on Os, and can change which is lowest.", "r²SCAN can choose the wrong magnetic order, or give one to a crystal that really has none."], "caution": "Some of these results are doubtful; see the notes after them.", "structure": {"cell": {"a": 8.792}, "sites": [["Ra", "8c", 0.25, 0.25, 0.25], ["Ac", "4a", 0, 0, 0], ["Os", "4b", 0.5, 0.5, 0.5], ["O", "24e", 0.2761, 0, 0]], "relaxed_in": "r²SCAN", "starting_structure": "a guess, made by putting other elements into another crystal's structure, with its cell estimated from like compounds, by learned potentials and a fit to DFT's volumes"}, "values": {"electron_mass_mₑ": 0.92, "electron_density_of_states_mass_mₑ": 1.3, "effective_density_of_conduction_states_at_300_K_per_cm3": 3.8e+19, "distance_to_the_next_conduction_band_of_its_spin_eV": 0.52, "hole_mass_mₑ": 2.3, "hole_density_of_states_mass_mₑ": 3.3, "effective_density_of_valence_states_at_300_K_per_cm3": 1.5e+20, "distance_to_the_next_valence_band_of_its_spin_eV": 0.28}, "ground_state": {"method": "r²SCAN", "program": "dft", "energy_above_hull_meV_per_atom": 0, "magnetic_order": "antiferromagnetic"}, "notes_on_the_results": {"notes": ["The gap of these bands, 0.97 eV, is well under HSE06's, 2.13, so their edges may be other states than the real ones, or have other shapes.", "The magnetic cell is twice as large as the crystal's primitive cell. That folds the bands, so the next band can be the same one, brought from another wavevector.", "The remaining notes are on the crystal's structure and ground state.", "Without a U, the gap in r²SCAN of a compound with moments on an open d shell can be several times too narrow."]}, "run_times": {"this_property": ["r²SCAN single point with band energies, 6 runs (20 atoms, 108 k-points, spin-polarised): from 10 s (bands at 1 k-point) to 96 s (bands at 320 k-points) on 16 vCPUs (AMD EPYC), summing to 6.1 min.", "BoltzTraP2, band interpolation and Boltzmann transport (20 atoms, 10 bands, 364 irreducible k-points): 4 s on 4 vCPUs (AMD EPYC).", "Together these used 98 vCPU-minutes."]}}